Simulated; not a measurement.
{"material": "Pm-3m PbTiO₃(110) on Pnnm FeSe₂(101)", "family": "junctions of semiconductors and insulators", "design": {"substrate": "FeSe2", "film": "PbTiO3 Pm-3m", "fit": 1}, "method": "One abrupt interface between two stoichiometric slabs in vacuum, at 0 K, with the film strained to the substrate. Indices are on the axes of each space group's standard setting. Each crystal was relaxed beforehand in r²SCAN+rVV10 in VASP. The learned potential PET-MAD ranked its faces and endings, and with D3 chose the arrangement, and but for magnetic metals and some other magnets set the film's thinning and inner displacements and each slab's far face, which DFT holds as they are. r²SCAN+rVV10 in our DFT code (PAW, 480 eV, dipole correction) relaxed up to 6 Å on each side of the interface, and the same atoms of each slab alone, for up to three pairs of endings. The values are those of the pair with the highest work of separation less the cost of its two cuts, which is the potential's less what the bare slabs gain in DFT. Band edges are those of the unstrained bulk crystals in HSE06, plus any spin–orbit shift, lined up by the atoms' potentials in each slab's middle, and followed to the interface along any field there. The spin–orbit shifts of PbTiO₃ are HSE06's own, on that build. They're how far the whole zone's edges move, against the mean potential, when the coupling is turned on. The spin–orbit shifts of FeSe₂ are from r²SCAN in VASP.", "check_against_measurements": {"summary": "The valence offsets were compared with published measurements on 103 pairs, whatever face was measured, and the conduction offsets on 40, many of them derived from measured gaps. They were 0.91 and 0.93 eV off (root mean square). Half of the valence offsets were within 0.38 eV, but 19 missed by over 1 eV, and the worst by 3.9 eV. Sorted afterwards, those with a face that is said to be made neutral by a partly filled plane, or with a warning of a field, did no better than predicting no change, and those with a gap of over 6 eV were about 1.2 eV off. The work and the dipole are unchecked. About a fifth of the library was added after this comparison: most of its magnets, ordered alloys and semimetals, every crystal of over 24 atoms, and those with Pr, Nd or a noble gas.", "properties": {"valence offset": {"bar": "missed, with a mean error in a change of 0.92 eV, against a bar of 0.35 and 1.76 for predicting no change", "least_change_taken_as_resolved": "0.95 eV"}, "conduction offset": {"bar": "missed, with a mean error in a change of 0.70 eV, against a bar of 0.35 and 1.42 for predicting no change", "least_change_taken_as_resolved": "0.95 eV"}}}, "warnings": ["Nothing tests how far the two crystals would react in time, or whether this interface could be grown. Other faces, endings or oxygen contents can give very different values."], "caution": "Some of these results are doubtful; see the notes after them.", "substrate": {"formula": "FeSe2", "space_group": "Pnnm", "lattice_lengths_A": [4.77, 5.745, 3.572], "face": "(101)", "cells_in_the_ending": 1, "outer_planes_before_relaxing": "Se₂, Fe₂ at 0.6 Å, Se₂ at 1.2 Å, Se₂ at 2.9 Å", "on_the_relaxed_bare_face": "each element's outermost atom lies at a depth of 0.0 Å for Se and 0.7 Å for Fe", "hse06_gap_eV": 1.55, "r2scan_rvv10_gap_without_spin_orbit_coupling_eV": 0.79, "spin_orbit_coupling_included": true, "bare_ionisation_energy_eV": 5.48, "bare_electron_affinity_eV": 3.92}, "film": {"formula": "PbTiO3", "space_group": "Pm-3m", "lattice_lengths_A": [3.93, 3.93, 3.93], "face": "(110)", "cells_in_the_ending": 1, "outer_planes_before_relaxing": "O, PbTiO at 1.4 Å, O₂ at 2.8 Å (the cut goes through a plane of O₂, and leaves it partly filled, with O)", "on_the_relaxed_bare_face": "each element's outermost atom lies at a depth of 0.0 Å for O, 0.7 Å for Pb and 1.0 Å for Ti", "note": "The lattice lengths are the unstrained crystal's, and the bare levels the strained film's.", "hse06_gap_eV": 2.69, "r2scan_rvv10_gap_without_spin_orbit_coupling_eV": 1.91, "spin_orbit_coupling_included": true, "bare_ionisation_energy_eV": 6.82, "bare_electron_affinity_eV": 4.13}, "fit": "3 cells of PbTiO₃(110) on 2 of FeSe₂(101), with [1-10] along [010], in 68.5 Å² and 201 atoms; the film is strained by +3.4% and +1.1% in the plane and −1.4% along its normal", "values": {"valence_offset_eV": -1.85, "conduction_offset_eV": -0.72, "work_of_separation_J_per_m2": 0.92, "shortest_distance_across_A": 1.88, "interface_dipole_eV": -0.51, "alignment": "staggered (type II), with the lower conduction edge in PbTiO₃ and the higher valence edge in FeSe₂"}, "standard_errors": {}, "definitions": {"valence_offset_eV": "The film's valence edge less the substrate's.", "conduction_offset_eV": "The film's conduction edge less the substrate's.", "work_of_separation_J_per_m2": "The energy to part the interface into two relaxed slabs, with the film still strained.", "shortest_distance_across_A": "The shortest distance between an atom of the substrate and one of the film.", "interface_dipole_eV": "How far joining raises the film's levels against the substrate's, from where a common vacuum level puts them."}, "search": ["the learned potential PET-MAD, with D3's dispersion, relaxed 32 placings, and has a work of separation of 0.89 J/m² for this one", "FeSe₂ ends, before relaxing and in one cell of its face, in Se₂, Fe₂ at 0.6 Å, Se₂ at 1.2 Å, Se₂ at 2.9 Å", "PbTiO₃ ends, before relaxing and in one cell of its face, in O, PbTiO at 1.4 Å, O₂ at 2.8 Å (the cut goes through a plane of O₂, and leaves it partly filled, with O)"], "other_endings": [], "bonding": "shortest distance across 1.88 Å (O–Fe, the film's atom first); contacts within 1.17 times their covalent radii and 0.7 Å of both atoms' shortest: O–Fe 4.4 per nm² at 1.88–2.04 Å, Pb–Se 4.4 per nm² at 2.96–3.09 Å, Ti–Se 1.5 per nm² at 3.17 Å", "structure": {"cell_A": [[5.745, 0.0, 0.0], [0.0, 11.919, 0.0], [0.0, 0.0, 56.0]], "symbols": "Se Se Fe Fe Se Se Se Se Fe Fe Se Se Se Se Fe Fe Se Se Se Se Fe Fe Se Se Se Se Fe Fe Se Se Se Se Fe Fe Se Se Se Se Fe Fe Se Se Se Se Fe Fe Se Se Se Se Fe Fe Se Se Se Se Fe Fe Se Se Se Se Fe Fe Se Se Se Se Fe Fe Se Se Se Se Fe Fe Se Se Se Se Fe Fe Se Se Se Se Fe Fe Se Se Se Se Fe Fe Se Se O Pb Ti O O O Pb Ti O O O Pb Ti O O O Pb Ti O O O Pb Ti O O O Pb Ti O O O Pb Ti O O O Pb Ti O O O Pb Ti O O O Pb Ti O O O Pb Ti O O O Pb Ti O O O Pb Ti O O O Pb Ti O O O Pb Ti O O O Pb Ti O O O Pb Ti O O O Pb Ti O O O Pb Ti O O O Pb Ti O O O Pb Ti O O", "substrate_atoms": 96, "positions_from_the_learned_potential_A": [[2.11, 2.13, 7.2], [0.75, 5.12, 7.2], [0.08, 2.99, 7.92], [2.79, 0.01, 7.92], [3.63, 3.77, 8.3], [4.98, 0.79, 8.3], [2.11, 0.09, 10.05], [0.76, 3.07, 10.05], [0.0, 0.93, 10.61], [2.87, 3.91, 10.61], [3.63, 1.74, 11.22], [4.99, 4.72, 11.22], [2.12, 3.93, 12.86], [0.75, 0.95, 12.86], [0.0, 4.74, 13.47], [2.87, 1.76, 13.47], [3.62, 5.56, 14.08], [4.99, 2.58, 14.08], [2.12, 1.79, 15.71], [0.75, 4.77, 15.71], [0.0, 2.6, 16.32], [2.87, 5.58, 16.32], [3.62, 3.42, 16.93], [4.99, 0.44, 16.93], [2.12, 5.61, 18.57], [0.75, 2.63, 18.57], [0.0, 0.46, 19.18], [2.87, 3.44, 19.18], [3.62, 1.28, 19.79], [4.99, 4.26, 19.79], [2.12, 3.47, 21.43], [0.75, 0.49, 21.43], [0.0, 4.28, 22.04], [2.87, 1.3, 22.04], [3.62, 5.1, 22.65], [4.99, 2.12, 22.65], [2.12, 1.33, 24.31], [0.76, 4.29, 24.27], [5.74, 2.14, 24.92], [2.88, 5.11, 24.87], [3.61, 2.94, 25.54], [5.0, 5.92, 25.43], [2.13, 5.17, 27.09], [0.74, 2.2, 27.21], [5.72, 11.91, 27.75], [2.87, 3.07, 27.82], [3.56, 0.8, 28.41], [5.05, 3.85, 28.37], [2.11, 8.09, 7.2], [0.75, 11.07, 7.2], [0.08, 8.95, 7.92], [2.79, 5.97, 7.92], [3.63, 9.73, 8.3], [4.98, 6.75, 8.3], [2.11, 6.05, 10.05], [0.76, 9.03, 10.05], [0.0, 6.89, 10.61], [2.87, 9.87, 10.61], [3.63, 7.7, 11.22], [4.99, 10.68, 11.22], [2.12, 9.89, 12.86], [0.75, 6.91, 12.86], [0.0, 10.7, 13.47], [2.87, 7.72, 13.47], [3.62, 11.52, 14.08], [4.99, 8.54, 14.08], [2.12, 7.75, 15.71], [0.75, 10.73, 15.71], [0.0, 8.56, 16.32], [2.87, 11.54, 16.32], [3.62, 9.38, 16.93], [4.99, 6.4, 16.93], [2.12, 11.57, 18.57], [0.75, 8.59, 18.57], [0.0, 6.42, 19.18], [2.87, 9.4, 19.18], [3.62, 7.24, 19.79], [4.99, 10.22, 19.79], [2.12, 9.43, 21.43], [0.75, 6.45, 21.43], [0.0, 10.24, 22.04], [2.87, 7.26, 22.04], [3.62, 11.06, 22.65], [4.99, 8.08, 22.65], [2.12, 7.29, 24.29], [0.75, 10.28, 24.3], [5.74, 8.09, 24.89], [2.87, 11.08, 24.92], [3.61, 8.92, 25.5], [4.99, 11.89, 25.52], [2.13, 11.11, 27.2], [0.75, 8.12, 27.13], [5.72, 5.95, 27.57], [2.89, 8.88, 27.75], [3.67, 6.74, 28.17], [5.02, 9.68, 28.34], [2.1, 0.31, 48.8], [3.19, 10.25, 48.27], [1.07, 0.33, 47.22], [1.06, 10.24, 47.38], [5.16, 0.31, 46.25], [2.37, 0.32, 46.0], [1.35, 10.25, 44.56], [4.05, 0.3, 44.79], [3.79, 10.25, 44.65], [2.4, 0.31, 43.34], [5.27, 0.32, 43.34], [3.84, 10.24, 41.97], [0.96, 0.31, 41.97], [0.96, 10.25, 41.97], [5.28, 0.31, 40.6], [2.4, 0.32, 40.6], [0.97, 10.24, 39.23], [3.84, 0.31, 39.23], [3.83, 10.25, 39.23], [2.4, 0.31, 37.86], [5.27, 0.32, 37.86], [3.84, 10.24, 36.49], [0.96, 0.31, 36.49], [0.96, 10.25, 36.49], [5.17, 0.31, 35.11], [2.34, 0.31, 35.07], [1.18, 10.19, 33.77], [3.84, 0.34, 33.79], [3.72, 10.22, 33.67], [2.43, 0.33, 32.28], [5.08, 0.33, 32.31], [4.01, 10.26, 31.1], [0.87, 0.36, 31.21], [0.72, 10.19, 31.35], [0.52, 0.24, 29.53], [2.1, 4.28, 48.8], [3.19, 2.31, 48.27], [1.07, 4.3, 47.22], [1.06, 2.3, 47.38], [5.16, 4.28, 46.25], [2.37, 4.29, 46.0], [1.35, 2.3, 44.56], [4.05, 4.28, 44.79], [3.79, 2.3, 44.65], [2.4, 4.29, 43.34], [5.27, 4.29, 43.34], [3.84, 2.3, 41.97], [0.96, 4.29, 41.97], [0.96, 2.3, 41.97], [5.28, 4.29, 40.6], [2.4, 4.29, 40.6], [0.97, 2.3, 39.23], [3.84, 4.29, 39.23], [3.83, 2.3, 39.23], [2.4, 4.29, 37.86], [5.27, 4.29, 37.86], [3.84, 2.3, 36.49], [0.96, 4.29, 36.49], [0.96, 2.3, 36.49], [5.21, 4.27, 35.1], [2.31, 4.29, 35.08], [1.18, 2.41, 33.76], [3.94, 4.31, 33.74], [3.7, 2.32, 33.71], [2.29, 4.35, 32.37], [5.07, 4.34, 32.26], [4.01, 2.35, 31.1], [1.18, 4.24, 30.89], [0.73, 2.36, 31.25], [2.31, 3.79, 29.62], [2.1, 8.26, 48.8], [3.19, 6.28, 48.27], [1.07, 8.27, 47.22], [1.06, 6.27, 47.38], [5.16, 8.26, 46.25], [2.37, 8.26, 46.0], [1.35, 6.27, 44.56], [4.05, 8.25, 44.79], [3.79, 6.28, 44.65], [2.4, 8.26, 43.34], [5.27, 8.26, 43.34], [3.84, 6.27, 41.97], [0.96, 8.26, 41.97], [0.96, 6.27, 41.97], [5.28, 8.26, 40.6], [2.4, 8.26, 40.6], [0.97, 6.27, 39.23], [3.84, 8.26, 39.23], [3.83, 6.27, 39.23], [2.4, 8.26, 37.86], [5.27, 8.26, 37.86], [3.84, 6.27, 36.49], [0.96, 8.26, 36.49], [0.96, 6.27, 36.49], [5.23, 8.27, 35.06], [2.34, 8.26, 35.1], [1.25, 6.26, 33.74], [3.93, 8.25, 33.73], [3.7, 6.26, 33.8], [2.27, 8.15, 32.41], [5.0, 8.17, 32.17], [4.13, 6.25, 31.06], [1.16, 8.34, 30.96], [0.75, 6.25, 30.71], [2.25, 8.71, 29.64]], "relaxed_positions_A": [[2.11, 2.13, 7.2], [0.75, 5.12, 7.2], [0.08, 2.99, 7.92], [2.79, 0.01, 7.92], [3.63, 3.77, 8.3], [4.98, 0.79, 8.3], [2.11, 0.09, 10.05], [0.76, 3.07, 10.05], [0.0, 0.93, 10.61], [2.87, 3.91, 10.61], [3.63, 1.74, 11.22], [4.99, 4.72, 11.22], [2.12, 3.93, 12.86], [0.75, 0.95, 12.86], [0.0, 4.74, 13.47], [2.87, 1.76, 13.47], [3.62, 5.56, 14.08], [4.99, 2.58, 14.08], [2.12, 1.79, 15.71], [0.75, 4.77, 15.71], [0.0, 2.6, 16.32], [2.87, 5.58, 16.32], [3.62, 3.42, 16.93], [4.99, 0.44, 16.93], [2.12, 5.61, 18.57], [0.75, 2.63, 18.57], [0.0, 0.46, 19.18], [2.87, 3.44, 19.18], [3.62, 1.28, 19.79], [4.99, 4.26, 19.79], [2.12, 3.47, 21.43], [0.75, 0.49, 21.43], [0.0, 4.28, 22.04], [2.87, 1.3, 22.04], [3.62, 5.1, 22.65], [4.99, 2.12, 22.65], [2.12, 1.33, 24.31], [0.76, 4.29, 24.28], [5.74, 2.15, 24.92], [2.88, 5.11, 24.88], [3.62, 2.95, 25.54], [5.0, 5.94, 25.44], [2.13, 5.17, 27.1], [0.75, 2.2, 27.2], [5.72, 11.93, 27.73], [2.88, 3.07, 27.79], [3.58, 0.82, 28.41], [5.04, 3.89, 28.35], [2.11, 8.09, 7.2], [0.75, 11.07, 7.2], [0.08, 8.95, 7.92], [2.79, 5.97, 7.92], [3.63, 9.73, 8.3], [4.98, 6.75, 8.3], [2.11, 6.05, 10.05], [0.76, 9.03, 10.05], [0.0, 6.89, 10.61], [2.87, 9.87, 10.61], [3.63, 7.7, 11.22], [4.99, 10.68, 11.22], [2.12, 9.89, 12.86], [0.75, 6.91, 12.86], [0.0, 10.7, 13.47], [2.87, 7.72, 13.47], [3.62, 11.52, 14.08], [4.99, 8.54, 14.08], [2.12, 7.75, 15.71], [0.75, 10.73, 15.71], [0.0, 8.56, 16.32], [2.87, 11.54, 16.32], [3.62, 9.38, 16.93], [4.99, 6.4, 16.93], [2.12, 11.57, 18.57], [0.75, 8.59, 18.57], [0.0, 6.42, 19.18], [2.87, 9.4, 19.18], [3.62, 7.24, 19.79], [4.99, 10.22, 19.79], [2.12, 9.43, 21.43], [0.75, 6.45, 21.43], [0.0, 10.24, 22.04], [2.87, 7.26, 22.04], [3.62, 11.06, 22.65], [4.99, 8.08, 22.65], [2.12, 7.29, 24.28], [0.74, 10.28, 24.3], [5.74, 8.1, 24.89], [2.87, 11.08, 24.91], [3.62, 8.94, 25.51], [4.99, 11.9, 25.53], [2.11, 11.11, 27.19], [0.77, 8.12, 27.12], [5.74, 5.97, 27.58], [2.89, 8.9, 27.73], [3.69, 6.78, 28.17], [5.01, 9.71, 28.34], [2.11, 0.32, 48.8], [3.2, 10.26, 48.26], [1.07, 0.33, 47.22], [1.07, 10.25, 47.37], [5.16, 0.32, 46.24], [2.38, 0.32, 46.0], [1.36, 10.25, 44.55], [4.06, 0.31, 44.79], [3.8, 10.26, 44.64], [2.41, 0.32, 43.33], [5.28, 0.32, 43.33], [3.85, 10.25, 41.96], [0.97, 0.32, 41.96], [0.97, 10.25, 41.96], [5.28, 0.32, 40.59], [2.41, 0.32, 40.59], [0.98, 10.25, 39.22], [3.84, 0.32, 39.22], [3.84, 10.25, 39.22], [2.41, 0.32, 37.85], [5.28, 0.32, 37.85], [3.85, 10.25, 36.48], [0.97, 0.32, 36.48], [0.97, 10.25, 36.48], [5.19, 0.31, 35.12], [2.34, 0.32, 35.09], [1.16, 10.17, 33.76], [3.85, 0.29, 33.77], [3.72, 10.24, 33.7], [2.41, 0.38, 32.33], [5.07, 0.35, 32.31], [3.96, 10.22, 31.05], [0.87, 0.28, 31.19], [0.76, 10.21, 31.35], [0.51, 0.25, 29.52], [2.11, 4.29, 48.8], [3.2, 2.31, 48.26], [1.07, 4.31, 47.22], [1.07, 2.3, 47.37], [5.16, 4.29, 46.24], [2.38, 4.29, 46.0], [1.36, 2.31, 44.55], [4.06, 4.28, 44.79], [3.8, 2.31, 44.64], [2.41, 4.29, 43.33], [5.28, 4.3, 43.33], [3.85, 2.3, 41.96], [0.97, 4.29, 41.96], [0.97, 2.31, 41.96], [5.28, 4.29, 40.59], [2.41, 4.3, 40.59], [0.98, 2.3, 39.22], [3.84, 4.29, 39.22], [3.84, 2.31, 39.22], [2.41, 4.29, 37.85], [5.28, 4.3, 37.85], [3.85, 2.3, 36.48], [0.97, 4.29, 36.48], [0.97, 2.31, 36.48], [5.21, 4.3, 35.12], [2.31, 4.32, 35.1], [1.19, 2.36, 33.7], [3.95, 4.28, 33.75], [3.73, 2.35, 33.74], [2.29, 4.36, 32.38], [5.09, 4.37, 32.29], [4.01, 2.32, 31.08], [1.18, 4.2, 30.88], [0.73, 2.36, 31.26], [2.28, 3.77, 29.6], [2.11, 8.26, 48.8], [3.2, 6.28, 48.26], [1.07, 8.28, 47.22], [1.07, 6.27, 47.37], [5.16, 8.26, 46.24], [2.38, 8.27, 46.0], [1.36, 6.28, 44.55], [4.06, 8.25, 44.79], [3.8, 6.28, 44.64], [2.41, 8.26, 43.33], [5.28, 8.27, 43.33], [3.85, 6.28, 41.96], [0.97, 8.26, 41.96], [0.97, 6.28, 41.96], [5.28, 8.26, 40.59], [2.41, 8.27, 40.59], [0.98, 6.28, 39.22], [3.84, 8.26, 39.22], [3.84, 6.28, 39.22], [2.41, 8.26, 37.85], [5.28, 8.27, 37.85], [3.85, 6.28, 36.48], [0.97, 8.26, 36.48], [0.97, 6.28, 36.48], [5.24, 8.29, 35.06], [2.36, 8.28, 35.12], [1.23, 6.21, 33.7], [3.92, 8.22, 33.74], [3.71, 6.29, 33.8], [2.25, 8.18, 32.42], [4.96, 8.22, 32.15], [4.11, 6.25, 31.06], [1.15, 8.31, 30.96], [0.74, 6.3, 30.73], [2.26, 8.71, 29.66]], "largest_force_eV_per_A": 0.023}, "notes_on_the_results": {"warnings": ["PbTiO₃'s bare levels, and so the dipole, are those of its partly filled plane, and may be far from a real surface's. So may the line-up, where the crystals hardly bond.", "The joined cell has rearranged, moving an atom of O in PbTiO₃ by 1.9 Å, and another search could end elsewhere.", "Alone, the slab of PbTiO₃ has rearranged, moving an atom of O by 2.4 Å. Its bare levels are that slab's, and the work is measured against it.", "The comparison with measurements had no search of the whole zone, and took every spin–orbit shift from r²SCAN, so it doesn't test how the edges of FeSe₂ and PbTiO₃ are found here."]}, "run_times": ["structure search with the learned potential PET-MAD and D3 (201 atoms): 552 s on 16 vCPUs (AMD EPYC).", "r²SCAN+rVV10 potentials and edges of a bulk crystal in our DFT code, 2 runs (5 to 6 atoms): 6 to 7 s each on 16 vCPUs (AMD EPYC).", "HSE06 band edges of a bulk crystal in our DFT code, 2 runs (5 to 6 atoms): 5 to 12 s each on 16 vCPUs (AMD EPYC).", "r²SCAN+rVV10 relaxation of a slab in our DFT code, 3 runs (96 to 201 atoms): 249 to 1,716 s each on 16 vCPUs (Intel Xeon).", "r²SCAN+rVV10 single point of a slab in our DFT code, 3 runs (96 to 201 atoms): 69 to 560 s each on 16 vCPUs (Intel Xeon).", "HSE06 band edges of FeSe₂, at listed points and over the zone, in our DFT code (6 atoms): 11 s on 16 vCPUs (AMD EPYC).", "HSE06 band edges of PbTiO₃, at listed points and over the zone, in our DFT code (5 atoms): 7 s on 16 vCPUs (AMD EPYC).", "HSE06 band edges of PbTiO₃ over the zone, without and with spin–orbit coupling, each started from r²SCAN, in our DFT code (5 atoms): 71 s on 16 vCPUs (Intel Xeon)."]}